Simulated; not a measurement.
{"series": "Covers on the 0.59 nm (001) film of TaAs (TaAs type) whose faces are the two unlike sides of one cut, with the upper ending in Ta", "what_changes": "the element on its upper face, at 8.4 atoms per nm²", "about": "These values are gathered from the members' own records, and the series may have further members that aren't given here. A pair of members is compared in the methods that have both. The methods disagree on it if two put it in opposite orders, each by more than any stated margin, and it's otherwise too close to tell if one is within that margin. Signs are counted likewise. A percentage is null where the mean size is within the margin. Agreement between methods doesn't show that they're right.", "quantities": [{"quantity": "the change in the ballistic conductance along [010], in % of the bare film's", "methods_and_checks": ["Plane-wave DFT in VASP, for perfect, free-standing cuts through the crystal, relaxed in r²SCAN, and scaled to each other method's lattice. The cover has one atom in each repeat of the bare film, or 8.4 per nm². It's perfectly ordered, so it changes the bands but scatters nothing. Its atoms lie 3.4 Å apart, in rows that are 3.4 Å apart and run at 0° to [010] and 90° to [100]. PBEsol+SOC has spin–orbit coupling. Sizes are nominal. The ballistic conductance counts the open channels at 300 K, and isn't a resistivity. It hasn't been checked against measurements."], "members": [{"member": "F", "note": "Of the bare film. It has moments in r²SCAN, unlike the bulk in these runs. r²SCAN tends to overestimate a metal's moments, so they may be too large or spurious.", "r²SCAN": -16.0, "PBEsol": 6.0, "RPBE": -4.0}, {"member": "H", "note": "It has moments in r²SCAN, unlike the bulk in these runs. r²SCAN tends to overestimate a metal's moments, so they may be too large or spurious. The methods differ by over half on the largest moment, which is part of their spread. PBEsol's state has some spin, which PBEsol+SOC leaves out, so their difference needn't have the size, or even the sign, of spin–orbit coupling's own effect.", "r²SCAN": -36.0, "PBEsol": -10.0, "RPBE": -10.0}, {"member": "N", "note": "Of the bare film. It has moments in r²SCAN, unlike the bulk in these runs. r²SCAN tends to overestimate a metal's moments, so they may be too large or spurious.", "r²SCAN": 93.0, "PBEsol": 86.0, "RPBE": 89.0}, {"member": "O", "note": "Of the bare film. It has moments in r²SCAN, unlike the bulk in these runs. r²SCAN tends to overestimate a metal's moments, so they may be too large or spurious.", "r²SCAN": 23.0, "PBEsol": 24.0, "RPBE": 24.0}], "agreement": {"margin": 3.0, "all methods": {"on_each_member's_sign": {"agree": 3, "disagree": 1}, "on_each_pair's_order": {"agree": 6, "disagree": 0}}, "PBEsol against r²SCAN": {"on_each_member's_sign": {"agree": 3, "disagree": 1}, "on_each_pair's_order": {"agree": 6, "disagree": 0}, "mean_difference": 10.5, "mean_absolute_difference_as_percent_of_the_mean_size": 33.3, "mean_absolute_difference_in_changes_between_members_as_percent_of_their_mean_size": 28.2}, "RPBE against r²SCAN": {"on_each_member's_sign": {"agree": 4, "disagree": 0}, "on_each_pair's_order": {"agree": 6, "disagree": 0}, "mean_difference": 8.75, "mean_absolute_difference_as_percent_of_the_mean_size": 25.6, "mean_absolute_difference_in_changes_between_members_as_percent_of_their_mean_size": 23.7}}}, {"quantity": "the change in the ballistic conductance along [100], in % of the bare film's", "methods_and_checks": ["Plane-wave DFT in VASP, for perfect, free-standing cuts through the crystal, relaxed in r²SCAN, and scaled to each other method's lattice. The cover has one atom in each repeat of the bare film, or 8.4 per nm². It's perfectly ordered, so it changes the bands but scatters nothing. Its atoms lie 3.4 Å apart, in rows that are 3.4 Å apart and run at 0° to [010] and 90° to [100]. PBEsol+SOC has spin–orbit coupling. Sizes are nominal. The ballistic conductance counts the open channels at 300 K, and isn't a resistivity. It hasn't been checked against measurements."], "members": [{"member": "F", "note": "Of the bare film. It has moments in r²SCAN, unlike the bulk in these runs. r²SCAN tends to overestimate a metal's moments, so they may be too large or spurious.", "r²SCAN": 1.0, "PBEsol": -9.0, "RPBE": -6.0}, {"member": "H", "note": "It has moments in r²SCAN, unlike the bulk in these runs. r²SCAN tends to overestimate a metal's moments, so they may be too large or spurious. The methods differ by over half on the largest moment, which is part of their spread. PBEsol's state has some spin, which PBEsol+SOC leaves out, so their difference needn't have the size, or even the sign, of spin–orbit coupling's own effect.", "r²SCAN": -38.0, "PBEsol": -1.0, "RPBE": -7.0}, {"member": "N", "note": "Of the bare film. It has moments in r²SCAN, unlike the bulk in these runs. r²SCAN tends to overestimate a metal's moments, so they may be too large or spurious.", "r²SCAN": 0.0, "PBEsol": 1.0, "RPBE": -3.0}, {"member": "O", "note": "Of the bare film. It has moments in r²SCAN, unlike the bulk in these runs. r²SCAN tends to overestimate a metal's moments, so they may be too large or spurious.", "r²SCAN": -40.0, "PBEsol": -40.0, "RPBE": -40.0}], "agreement": {"margin": 3.0, "all methods": {"on_each_member's_sign": {"agree": 1, "disagree": 0, "too_close_to_tell": 3}, "on_each_pair's_order": {"agree": 2, "disagree": 1, "too_close_to_tell": 3}}, "PBEsol against r²SCAN": {"on_each_member's_sign": {"agree": 1, "disagree": 0, "too_close_to_tell": 3}, "on_each_pair's_order": {"agree": 2, "disagree": 1, "too_close_to_tell": 3}, "mean_difference": 7.0, "mean_absolute_difference_as_percent_of_the_mean_size": 60.8, "mean_absolute_difference_in_changes_between_members_as_percent_of_their_mean_size": 88.2}, "RPBE against r²SCAN": {"on_each_member's_sign": {"agree": 2, "disagree": 0, "too_close_to_tell": 2}, "on_each_pair's_order": {"agree": 3, "disagree": 0, "too_close_to_tell": 3}, "mean_difference": 5.25, "mean_absolute_difference_as_percent_of_the_mean_size": 51.9, "mean_absolute_difference_in_changes_between_members_as_percent_of_their_mean_size": 72.7}}}]}